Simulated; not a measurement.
{"formula": "Ba4YSbO8", "space_group": "Cmmm", "property": "lattice thermal conductivity", "of": {"temperature_K": 300}, "method": {"name": "harmonic phonons by finite displacements in r²SCAN", "program": "Our DFT code for the forces and phonopy 4.13 for the interpolation, with our own scripts for the force constants and sums", "known_error": "In our tests of r²SCAN, 11 of 136 crystals with a measured structure had an imaginary mode, and in 7 crystals whose lowest mode was at 20i to 73i cm⁻¹, VASP's lay within 9 cm⁻¹ of it."}, "notes": ["The values leave out spin–orbit coupling.", "The remaining notes are on the crystal's structure and ground state.", "The gap in r²SCAN is typically 20 to 30% too narrow, by our tests."], "caution": "Some of these results are doubtful; see the notes after them.", "values": {"conductivity_W_per_m_K": null}, "structure": {"cell": {"a": 5.933, "b": 13.514, "c": 5.962}, "sites": [["Ba", "4i", 0, 0.3528, 0], ["Ba", "4j", 0, 0.1482, 0.5], ["Y", "2a", 0, 0, 0], ["Sb", "2c", 0.5, 0, 0.5], ["O", "4i", 0, 0.1661, 0], ["O", "4j", 0, 0.3495, 0.5], ["O", "8o", 0.2616, 0, 0.2672]], "relaxed_in": "r²SCAN", "starting_structure": "a guess, made by putting other elements into another crystal's structure, and relaxing or resizing it with learned potentials"}, "ground_state": {"method": "r²SCAN", "program": "our DFT code", "energy_above_hull_meV_per_atom": 0, "magnetic_order": "none"}, "notes_on_the_results": {"notes": ["No conductivity was calculated, since the Boltzmann equation needs every phonon to be real.", "There are imaginary modes at 1 of the 6 wavevectors that were calculated. The lowest calculated mode is 46i cm⁻¹ at Γ. It has 63% of its kinetic energy on O and 37% on Ba, and moves the atoms mostly along c. O moves furthest. So the crystal would distort at 0 K, unless zero-point motion prevents it. Heat can make such a structure stable, which harmonic phonons can't show."]}, "run_times": {"this_property": ["Our DFT code, r²SCAN single point, 17 runs (14 atoms, 48 k-points): 16 to 24 s each on 4 vCPUs (AMD EPYC), summing to 5.7 min.", "Our DFT code, r²SCAN single point, 48 runs (28 atoms, 24 k-points): 10 to 20 s each on 16 vCPUs, summing to 11 min.", "Our DFT code, r²SCAN DFPT permittivity and Born charges with their ground state (14 atoms, 36 k-points, further k-points of its own for the field's response): 16 s on 16 vCPUs (AMD EPYC).", "phonopy, phonon spectrum and thermal properties from given force constants (14 atoms): 3 s on 4 vCPUs (AMD EPYC).", "phonopy, phonon density of states from given force constants (14 atoms): 2 s on 4 vCPUs (AMD EPYC).", "Together these used 3.5 vCPU-hours."]}}